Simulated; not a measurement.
{"property": "binding of a point defect to a dislocation", "host": "Nb", "host_structure": "bcc", "dislocation": "1/2⟨111⟩ 71° mixed dislocation", "burgers_vector": "1/2⟨111⟩, 2.83 Å long", "line": "⟨111⟩", "glide_plane": "{110}", "defect": "Sb in place of Nb", "series": ["Substitutes for Nb, and its vacancy, at the 1/2⟨111⟩ 71° mixed dislocation in Nb, by defect", "Sb in place of Nb at the dislocations of Nb, by dislocation", "Substitutional Sb at the 1/2⟨111⟩ 71° mixed dislocation in bcc elements, by host"], "definition": "The defect's energy in the perfect crystal less that at its best place found at the core, each over the same cell without it, so that a positive value means attraction. The defect is defined by the atoms added and removed, and may take any shape.", "cell": "A periodic cell of 414 atoms, 8.5 Å long along the line, has two straight dislocations of opposite sign. Each lies 19 Å from the nearest other, and the cell was strained to cancel its mean normal stresses across the line, which leaves shear stresses of up to 0.2 GPa. One dislocation takes the defect.", "method": "Plane-wave PAW DFT in our DFT code, at 0 K, with no vibrations or spin–orbit coupling. Every run has a cutoff of 330 eV (the middle of its fade, and below the program's default for many elements) and Gaussian smearing of 0.25 eV. PBEsol relaxed the structures, at its own lattice. The values in r²SCAN and RPBE are single points on those, scaled to each one's own volume. Each supercell's energy follows our DFT code's search for lower electronic states, magnetic ones included. The reference is a perfect supercell of 216 atoms with the same length along the line. Forces are under 0.02 eV/Å, with the atoms over 11 Å across the line from the defect held, on a 1×1×2 k-mesh that is shifted by a quarter step. Half-shifted meshes of 2×2×7 and 3×3×7 in the two cells, run from the same moments with no new search, change PBEsol's binding by +0.10 eV, which is added to each method's value. They also decide between places within 0.08 eV.", "search": "At the core the learned potential PET-MAD made 32 relaxations, from unlike sites and from random leaps. DFT relaxed 4 structures: the lowest of those and some sites picked for their strain or bonding. The perfect crystal was searched likewise, with 1 in DFT.", "known_errors": "This kind of calculation narrowly missed its check against measurements. r²SCAN gave 9 of 13 bindings within a factor of 1.5 (median error 18%), while H in Al, N in Fe, O in Ta and Ag in Al were 36 to 70% too weak. Differences between like cases had 13 of 16 signs right, but a median error of 53%, where 50% was allowed. That covers only the hosts Al, Fe, Ni, Cu, Ag, Ta and W. In a test with embedded-atom potentials, this cell bound a vacancy 14% more strongly in W and 15% more strongly in Fe than a cell over twice as wide. In 5 DFT repeats, a line at least half as long again changed the binding by 0.015 eV (3%) on average. In 11 random cases, a search twice as wide and from another seed changed none by over 0.03 eV (3%). On nine bindings in Al, Cu, Mo and W, eight of them in smaller cells, r²SCAN in VASP differed by 0.012 eV (2%) on average, and by at most 0.035 eV (9%). On 27 in Al, Nb and Ta it differed by 0.029 eV (4%) on average, and most for Fe, whose moments differed too: by 0.12 eV (14%) in Ta, and by 0.23 eV in Nb, where our DFT code found no binding. In 58 tests of r²SCAN, PBEsol and RPBE on small cells, these settings gave forces within 0.5% of those at 600 eV with the default cores.", "doubts": ["Some of these results are doubtful; see the notes after them."], "binding_energy_eV": {"PBEsol": 0.02, "r²SCAN": 0.05, "RPBE": 0.09}, "agreement": "At least one is within 0.03 eV of zero, so the sign is unsure. They span 0.07 eV, or 131% of their mean size.", "by_place": {"about": "PBEsol's binding at each unlike place that it relaxed, on the relaxations' mesh, plus the finer meshes' change of the best place's binding. So the other rows can be 0.1 eV off.", "columns": ["x from the core's middle (Å)", "y", "the clean site's volume (% over the crystal's)", "nearest atoms", "binding (eV)"], "rows": [[1.3, -0.7, -4.1, "12 Nb at 2.69–3.29 Å", 0.02], [1.6, 1.9, 10.0, "12 Nb at 2.84–3.40 Å", 0.01], [14.1, 0.1, -0.1, "14 Nb at 2.86–3.28 Å", -0.02, "between the dislocations"], [-4.4, 2.0, 3.4, "13 Nb at 2.84–3.53 Å", -0.11]]}, "structures_in_PBEsol": {"about": "Of the main states. Atoms are given in Å from the guest, with z along the line, and at the core y normal to {110}. The crystal's nearest neighbours are 2.83 Å apart. A Löwdin charge depends on its basis, and suits only a comparison of the two places.", "clean_core": {"atoms_unlike_the_crystal's_by_common_neighbour_analysis_in_2.83_ang_of_line": {"other": 4}}, "at_the_core": {"ang_from_the_core's_middle": 1.4, "side": "the extra half-plane's (compressed)", "clean_site's_Voronoi_volume_percent_over_the_crystal's": -4.1, "nearest_atoms": "12 Nb at 2.69–3.29 Å", "ang_off_its_site": 0.07, "host_atoms_that_moved_over_0.3_bonds": 0, "Lowdin_charge_e": 0.04, "moment_added_to_the_cell_muB": 0.0, "atoms": ["Sb 0.00 0.00 0.00", "Nb 2.52 0.29 0.89", "Nb -2.48 0.08 -1.05", "Nb 0.00 0.03 2.83", "Nb -0.10 0.06 -2.83", "Nb -1.25 -2.39 0.92", "Nb 1.37 -2.27 -1.06", "Nb 0.21 2.55 -1.35", "Nb 0.26 2.52 1.52", "Nb -2.37 0.06 1.78", "Nb 2.37 0.28 -1.97", "Nb 1.35 -2.24 1.79", "Nb -1.25 -2.35 -1.93", "Nb -2.88 2.58 0.25", "Nb 3.20 2.72 -0.26"]}, "in_the_perfect_crystal": {"nearest_atoms": "14 Nb at 2.86–3.26 Å", "ang_off_its_site": 0.0, "host_atoms_that_moved_over_0.3_bonds": 0, "Lowdin_charge_e": -0.01, "moment_added_to_the_cell_muB": 0.0, "atoms": ["Sb 0.00 0.00 0.00", "Nb 0.00 0.00 -2.86", "Nb 0.00 0.00 2.86", "Nb 1.37 -2.37 -0.96", "Nb -1.37 2.37 0.96", "Nb 2.73 0.00 0.96", "Nb -2.73 0.00 -0.96", "Nb -1.37 -2.37 0.97", "Nb 1.37 2.37 -0.97", "Nb 2.66 0.00 -1.88", "Nb -2.66 0.00 1.88", "Nb -1.33 -2.30 -1.88", "Nb 1.33 2.30 1.88", "Nb 1.33 -2.30 1.88", "Nb -1.33 2.30 -1.88"]}}, "notes_on_the_results": {"doubts": ["The defect is hardly bound or is repelled, so the value is only that of the best place tried, 1 Å from the core's middle, and would tend to zero farther out."]}, "run_times": ["PBEsol relaxation of the host alone in the dipole's cell, with a search for lower electronic states, in our DFT code (414 atoms): 89 s on one H100.", "a search of a defect's sites and shapes, with the learned potential PET-MAD, 2 runs (216 to 414 atoms): 68 to 142 s each on 16 vCPUs (AMD EPYC, AMD EPYC 9755).", "PBEsol relaxation of the defect in the dipole's cell, with a search for lower electronic states, in our DFT code, 4 runs (414 atoms): 85 to 90 s each on one H100.", "PBEsol single point of the host alone in the dipole's cell, on a finer mesh, in our DFT code (414 atoms): 35 s on one H100.", "PBEsol single point of the defect in the dipole's cell, on a finer mesh, in our DFT code, 2 runs (414 atoms): 32 to 33 s each on one H100.", "r²SCAN single point of the defect in the dipole's cell, with a search for lower electronic states, in our DFT code (414 atoms): 138 s on one H100.", "r²SCAN single point of the host alone in the dipole's cell, with a search for lower electronic states, in our DFT code (414 atoms): 125 s on one H100.", "RPBE single point of the defect in the dipole's cell, with a search for lower electronic states, in our DFT code (414 atoms): 72 s on one H100.", "RPBE single point of the host alone in the dipole's cell, with a search for lower electronic states, in our DFT code (414 atoms): 71 s on one H100.", "PBEsol relaxation of the host alone in the perfect supercell, with a search for lower electronic states, in our DFT code (216 atoms): 707 s on 16 vCPUs (AMD EPYC).", "PBEsol relaxation of the defect in the perfect supercell, with a search for lower electronic states, in our DFT code (216 atoms): 27 s on one H100.", "PBEsol single point of the host alone in the perfect supercell, on a finer mesh, in our DFT code (216 atoms): 22 s on one H200.", "PBEsol single point of the defect in the perfect supercell, on a finer mesh, in our DFT code (216 atoms): 20 s on one H100.", "r²SCAN single point of the defect in the perfect supercell, with a search for lower electronic states, in our DFT code (216 atoms): 40 s on one H100.", "r²SCAN single point of the host alone in the perfect supercell, with a search for lower electronic states, in our DFT code (216 atoms): 1,597 s on 16 vCPUs (AMD EPYC).", "RPBE single point of the defect in the perfect supercell, with a search for lower electronic states, in our DFT code (216 atoms): 25 s on one H100.", "RPBE single point of the host alone in the perfect supercell, with a search for lower electronic states, in our DFT code (216 atoms): 891 s on 16 vCPUs (AMD EPYC)."]}